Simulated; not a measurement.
{"series": "The cleavage of hcp Ru on (0 0 0 1), with guests on Ru sites, 1 in 4 cells", "what_changes": "the guest", "about": "These values are gathered from the members' own records, and the series may have further members that aren't given here. A pair of members is compared in the methods that have both. The methods disagree on it if two put it in opposite orders, each by more than any stated margin, and it's otherwise too close to tell if one is within that margin. Signs are counted likewise. A percentage is null where the mean size is within the margin. Agreement between methods doesn't show that they're right.", "quantities": [{"quantity": "the change in the relaxed work of separation, in eV for each guest"}, {"quantity": "the change in the peak of the rigid traction, in per cent", "methods_and_checks": ["The work of separation is the energy to part the crystal at a cut, per unit area, and so is the sum of the two new faces' energies. The rigid one moves the two sides apart with no atom relaxed, and the traction is its slope with the opening. The relaxed work's change for each guest is the guest's energy on the new face less that in the crystal, which is the segregation energy in Rice and Wang's theory of embrittlement. A negative one weakens the crystal. The number of guests is fixed, as in a fast fracture, and every cell is neutral. r²SCAN relaxed a member in VASP 6.6.1 (a patched build), and any other functional is a single point on its structures, strained to its own lattice but for HSE06 and r²SCAN+rVV10. On the cases calculated so far, the main method missed its check against published measurements, most of them taken from abstracts or at second hand: against solutes' measured enthalpies of segregation to elements' surfaces, the sign was right in 63 of 69. The size was off by 85% (0.33 eV) at the median of 30, and typically 1.7 times the measured one, and the order was right in 87% of the pairs whose measurements differ by over 30%."], "agreement": {"margin": 1.0, "all methods": {"on_each_pair's_order": {"agree": 727, "disagree": 9, "too_close_to_tell": 84}}, "PBEsol against r2SCAN": {"on_each_pair's_order": {"agree": 733, "disagree": 9, "too_close_to_tell": 78}, "mean_difference": 0.915, "mean_absolute_difference_as_percent_of_the_mean_size": 11.0}, "RPBE against r2SCAN": {"on_each_pair's_order": {"agree": 753, "disagree": 2, "too_close_to_tell": 65}, "mean_difference": -0.115, "mean_absolute_difference_as_percent_of_the_mean_size": 5.9}, "r2SCAN+rVV10 against r2SCAN": {"on_each_pair's_order": {"agree": 762, "disagree": 0, "too_close_to_tell": 58}, "mean_difference": 0.422, "mean_absolute_difference_as_percent_of_the_mean_size": 4.1}}}]}